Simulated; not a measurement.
{"series": "Wet etching by H₂F₃⁻, with 3 further water molecules: MH–H with two M′H₃ groups", "what_changes": "the elements M and M′", "about": "These values are gathered from the members' own records, and the series may have further members that aren't given here. A pair of members is compared in the methods that have both. The methods disagree on it if two put it in opposite orders, each by more than any stated margin, and it's otherwise too close to tell if one is within that margin. Signs are counted likewise. A percentage is null where the mean size is within the margin. Agreement between methods doesn't show that they're right.", "quantities": [{"quantity": "the free-energy barrier at 25 °C, in kJ/mol, as the largest rise from the separate reactants, their complex or an intermediate", "methods_and_checks": ["Each cluster is a free molecule, whose name gives the bond that breaks after a dash, or as atoms 1 and 2 of its SMILES, and one step's rate isn't a film's etch rate. The functionals' values are def2-TZVPD single points by PySCF 2.15.1, in SMD water unless another continuum is named, on B3LYP-D4's structures, which a learned potential proposed, and with B3LYP-D4's vibrations. Any CCSD(T) is Psi4 1.11's DLPNO, with MP2's correction to the basis limit and ωB97M-V's solvation. The separate reactants are the cluster alone, and the etchant with its waters, each at 1 mol/L but for water, which is pure. Every method's barrier is along the path whose top is the lowest found by ωB97M-V, though it may start from a minimum beside that path, and every method's highest free energy is on that same path, which needn't be the lowest by the other methods. These calculations missed their check against measurements. ωB97M-V's barriers are 13 kJ/mol (17%) off on average for molecules in water, and order 49 of 53 clearly different pairs rightly, but its differences are about as far off as the measured ones are large. Against films' etch rates it's 27 kJ/mol (30%) off for Si, Ge and their compounds, and 44 (54%) too low for metals' oxides. It orders only 24 of 35 clear pairs of films rightly, and wrongly makes nitride faster than silica in dilute HF, and Ge slower than Si in H₂O₂."], "members": [{"member": "SiH(SiH₃)₂–H", "note": "Associative.", "ωB97M-V": 80.4, "PBE0-D3(BJ)": 74.0, "r²SCAN-D4": 65.3, "LC-ωPBE-D3(BJ)": 83.5, "CCSD(T)": 95.0, "ωB97M-V in C-PCM": 90.2}, {"member": "GeH(GeH₃)₂–H", "note": "Direct.", "ωB97M-V": 134.6, "PBE0-D3(BJ)": 135.9, "r²SCAN-D4": 122.4, "LC-ωPBE-D3(BJ)": 141.5, "ωB97M-V in C-PCM": 142.8}], "agreement": {"margin": 4.0, "all methods": {"on_each_member's_sign": {"agree": 2, "disagree": 0}, "on_each_pair's_order": {"agree": 1, "disagree": 0}}, "PBE0-D3(BJ) against ωB97M-V": {"on_each_member's_sign": {"agree": 2, "disagree": 0}, "on_each_pair's_order": {"agree": 1, "disagree": 0}, "mean_difference": -2.55, "mean_absolute_difference_as_percent_of_the_mean_size": 3.6, "mean_absolute_difference_in_changes_between_members_as_percent_of_their_mean_size": 14.2}, "r²SCAN-D4 against ωB97M-V": {"on_each_member's_sign": {"agree": 2, "disagree": 0}, "on_each_pair's_order": {"agree": 1, "disagree": 0}, "mean_difference": -13.6, "mean_absolute_difference_as_percent_of_the_mean_size": 12.7, "mean_absolute_difference_in_changes_between_members_as_percent_of_their_mean_size": 5.4}, "LC-ωPBE-D3(BJ) against ωB97M-V": {"on_each_member's_sign": {"agree": 2, "disagree": 0}, "on_each_pair's_order": {"agree": 1, "disagree": 0}, "mean_difference": 5.0, "mean_absolute_difference_as_percent_of_the_mean_size": 4.7, "mean_absolute_difference_in_changes_between_members_as_percent_of_their_mean_size": 7.0}, "ωB97M-V in C-PCM against ωB97M-V": {"on_each_member's_sign": {"agree": 2, "disagree": 0}, "on_each_pair's_order": {"agree": 1, "disagree": 0}, "mean_difference": 9.0, "mean_absolute_difference_as_percent_of_the_mean_size": 8.4, "mean_absolute_difference_in_changes_between_members_as_percent_of_their_mean_size": 3.0}}}, {"quantity": "the path's highest free energy above the separate reactants at 25 °C, in kJ/mol", "methods_and_checks": ["Each cluster is a free molecule, whose name gives the bond that breaks after a dash, or as atoms 1 and 2 of its SMILES, and one step's rate isn't a film's etch rate. The functionals' values are def2-TZVPD single points by PySCF 2.15.1, in SMD water unless another continuum is named, on B3LYP-D4's structures, which a learned potential proposed, and with B3LYP-D4's vibrations. Any CCSD(T) is Psi4 1.11's DLPNO, with MP2's correction to the basis limit and ωB97M-V's solvation. The separate reactants are the cluster alone, and the etchant with its waters, each at 1 mol/L but for water, which is pure. Every method's barrier is along the path whose top is the lowest found by ωB97M-V, though it may start from a minimum beside that path, and every method's highest free energy is on that same path, which needn't be the lowest by the other methods. These calculations missed their check against measurements. ωB97M-V's barriers are 13 kJ/mol (17%) off on average for molecules in water, and order 49 of 53 clearly different pairs rightly, but its differences are about as far off as the measured ones are large. Against films' etch rates it's 27 kJ/mol (30%) off for Si, Ge and their compounds, and 44 (54%) too low for metals' oxides. It orders only 24 of 35 clear pairs of films rightly, and wrongly makes nitride faster than silica in dilute HF, and Ge slower than Si in H₂O₂."], "members": [{"member": "SiH(SiH₃)₂–H", "ωB97M-V": 80.4, "PBE0-D3(BJ)": 74.0, "r²SCAN-D4": 65.3, "LC-ωPBE-D3(BJ)": 83.5, "CCSD(T)": 95.0, "ωB97M-V in C-PCM": 90.2}, {"member": "GeH(GeH₃)₂–H", "ωB97M-V": 134.6, "PBE0-D3(BJ)": 135.9, "r²SCAN-D4": 122.4, "LC-ωPBE-D3(BJ)": 141.5, "ωB97M-V in C-PCM": 142.8}], "agreement": {"margin": 4.0, "all methods": {"on_each_member's_sign": {"agree": 2, "disagree": 0}, "on_each_pair's_order": {"agree": 1, "disagree": 0}}, "PBE0-D3(BJ) against ωB97M-V": {"on_each_member's_sign": {"agree": 2, "disagree": 0}, "on_each_pair's_order": {"agree": 1, "disagree": 0}, "mean_difference": -2.55, "mean_absolute_difference_as_percent_of_the_mean_size": 3.6, "mean_absolute_difference_in_changes_between_members_as_percent_of_their_mean_size": 14.2}, "r²SCAN-D4 against ωB97M-V": {"on_each_member's_sign": {"agree": 2, "disagree": 0}, "on_each_pair's_order": {"agree": 1, "disagree": 0}, "mean_difference": -13.6, "mean_absolute_difference_as_percent_of_the_mean_size": 12.7, "mean_absolute_difference_in_changes_between_members_as_percent_of_their_mean_size": 5.4}, "LC-ωPBE-D3(BJ) against ωB97M-V": {"on_each_member's_sign": {"agree": 2, "disagree": 0}, "on_each_pair's_order": {"agree": 1, "disagree": 0}, "mean_difference": 5.0, "mean_absolute_difference_as_percent_of_the_mean_size": 4.7, "mean_absolute_difference_in_changes_between_members_as_percent_of_their_mean_size": 7.0}, "ωB97M-V in C-PCM against ωB97M-V": {"on_each_member's_sign": {"agree": 2, "disagree": 0}, "on_each_pair's_order": {"agree": 1, "disagree": 0}, "mean_difference": 9.0, "mean_absolute_difference_as_percent_of_the_mean_size": 8.4, "mean_absolute_difference_in_changes_between_members_as_percent_of_their_mean_size": 3.0}}}]}